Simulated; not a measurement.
{"series": "Wet etching by H₃O⁺ (hydrolysis), with 3 further water molecules: MO(OH)₂–NHMO(OH)₂", "what_changes": "the element M", "about": "These values are gathered from the members' own records, and the series may have further members that aren't given here. A pair of members is compared in the methods that have both. The methods disagree on it if two put it in opposite orders, each by more than any stated margin, and it's otherwise too close to tell if one is within that margin. Signs are counted likewise. A percentage is null where the mean size is within the margin. Agreement between methods doesn't show that they're right.", "quantities": [{"quantity": "the free-energy barrier at 25 °C, in kJ/mol, as the largest rise from the separate reactants, their complex or an intermediate", "methods_and_checks": ["Each cluster is a free molecule, whose name gives the bond that breaks after a dash, or as atoms 1 and 2 of its SMILES, and one step's rate isn't a film's etch rate. The functionals' values are def2-TZVPD single points by PySCF 2.15.1, in SMD water unless another continuum is named, on B3LYP-D4's structures, which a learned potential proposed, and with B3LYP-D4's vibrations. Any CCSD(T) is Psi4 1.11's DLPNO, with MP2's correction to the basis limit and ωB97M-V's solvation. The separate reactants are the cluster alone, and the etchant with its waters, each at 1 mol/L but for water, which is pure. Every method's barrier is along the path whose top is the lowest found by ωB97M-V, though it may start from a minimum beside that path, and every method's highest free energy is on that same path, which needn't be the lowest by the other methods. These calculations missed their check against measurements. ωB97M-V's barriers are 13 kJ/mol (17%) off on average for molecules in water, and order 49 of 53 clearly different pairs rightly, but its differences are about as far off as the measured ones are large. Against films' etch rates it's 27 kJ/mol (30%) off for Si, Ge and their compounds, and 44 (54%) too low for metals' oxides. It orders only 24 of 35 clear pairs of films rightly, and wrongly makes nitride faster than silica in dilute HF, and Ge slower than Si in H₂O₂.", "A metal starts with at most four neighbours here, fewer than it has in many solids, and so may react far more easily than its film. Its levels include its uptake of water, which is taken to be fast, so they aren't like for like with a nonmetal's. It can take up only the case's own few waters, which it shares with any second metal, so it may still have too few.", "Water's own path also runs in such a bath, so a barrier above water's doesn't mean that this etchant slows the step."], "members": [{"member": "NbO(OH)₂–NHNbO(OH)₂", "note": "Hydrolysis.", "ωB97M-V": 24.3, "PBE0-D3(BJ)": 21.8, "r²SCAN-D4": 25.1, "LC-ωPBE-D3(BJ)": 26.7, "ωB97M-V in C-PCM": 22.6}, {"member": "TaO(OH)₂–NHTaO(OH)₂", "note": "Hydrolysis.", "ωB97M-V": 48.8, "PBE0-D3(BJ)": 45.1, "r²SCAN-D4": 42.4, "LC-ωPBE-D3(BJ)": 55.3, "ωB97M-V in C-PCM": 64.7}], "agreement": {"margin": 4.0, "all methods": {"on_each_member's_sign": {"agree": 2, "disagree": 0}, "on_each_pair's_order": {"agree": 1, "disagree": 0}}, "PBE0-D3(BJ) against ωB97M-V": {"on_each_member's_sign": {"agree": 2, "disagree": 0}, "on_each_pair's_order": {"agree": 1, "disagree": 0}, "mean_difference": -3.1, "mean_absolute_difference_as_percent_of_the_mean_size": 8.5, "mean_absolute_difference_in_changes_between_members_as_percent_of_their_mean_size": 4.9}, "r²SCAN-D4 against ωB97M-V": {"on_each_member's_sign": {"agree": 2, "disagree": 0}, "on_each_pair's_order": {"agree": 1, "disagree": 0}, "mean_difference": -2.8, "mean_absolute_difference_as_percent_of_the_mean_size": 9.8, "mean_absolute_difference_in_changes_between_members_as_percent_of_their_mean_size": 29.4}, "LC-ωPBE-D3(BJ) against ωB97M-V": {"on_each_member's_sign": {"agree": 2, "disagree": 0}, "on_each_pair's_order": {"agree": 1, "disagree": 0}, "mean_difference": 4.45, "mean_absolute_difference_as_percent_of_the_mean_size": 12.2, "mean_absolute_difference_in_changes_between_members_as_percent_of_their_mean_size": 16.7}, "ωB97M-V in C-PCM against ωB97M-V": {"on_each_member's_sign": {"agree": 2, "disagree": 0}, "on_each_pair's_order": {"agree": 1, "disagree": 0}, "mean_difference": 7.1, "mean_absolute_difference_as_percent_of_the_mean_size": 24.1, "mean_absolute_difference_in_changes_between_members_as_percent_of_their_mean_size": 71.8}}}, {"quantity": "the path's highest free energy above the separate reactants at 25 °C, in kJ/mol", "methods_and_checks": ["Each cluster is a free molecule, whose name gives the bond that breaks after a dash, or as atoms 1 and 2 of its SMILES, and one step's rate isn't a film's etch rate. The functionals' values are def2-TZVPD single points by PySCF 2.15.1, in SMD water unless another continuum is named, on B3LYP-D4's structures, which a learned potential proposed, and with B3LYP-D4's vibrations. Any CCSD(T) is Psi4 1.11's DLPNO, with MP2's correction to the basis limit and ωB97M-V's solvation. The separate reactants are the cluster alone, and the etchant with its waters, each at 1 mol/L but for water, which is pure. Every method's barrier is along the path whose top is the lowest found by ωB97M-V, though it may start from a minimum beside that path, and every method's highest free energy is on that same path, which needn't be the lowest by the other methods. These calculations missed their check against measurements. ωB97M-V's barriers are 13 kJ/mol (17%) off on average for molecules in water, and order 49 of 53 clearly different pairs rightly, but its differences are about as far off as the measured ones are large. Against films' etch rates it's 27 kJ/mol (30%) off for Si, Ge and their compounds, and 44 (54%) too low for metals' oxides. It orders only 24 of 35 clear pairs of films rightly, and wrongly makes nitride faster than silica in dilute HF, and Ge slower than Si in H₂O₂.", "A metal starts with at most four neighbours here, fewer than it has in many solids, and so may react far more easily than its film. Its levels include its uptake of water, which is taken to be fast, so they aren't like for like with a nonmetal's. It can take up only the case's own few waters, which it shares with any second metal, so it may still have too few.", "Water's own path also runs in such a bath, so a barrier above water's doesn't mean that this etchant slows the step."], "members": [{"member": "NbO(OH)₂–NHNbO(OH)₂", "ωB97M-V": -55.4, "PBE0-D3(BJ)": -27.8, "r²SCAN-D4": -44.8, "LC-ωPBE-D3(BJ)": -52.4, "ωB97M-V in C-PCM": -79.7}, {"member": "TaO(OH)₂–NHTaO(OH)₂", "ωB97M-V": -83.4, "PBE0-D3(BJ)": -56.9, "r²SCAN-D4": -81.3, "LC-ωPBE-D3(BJ)": -85.1, "ωB97M-V in C-PCM": -111.1}], "agreement": {"margin": 4.0, "all methods": {"on_each_member's_sign": {"agree": 2, "disagree": 0}, "on_each_pair's_order": {"agree": 1, "disagree": 0}}, "PBE0-D3(BJ) against ωB97M-V": {"on_each_member's_sign": {"agree": 2, "disagree": 0}, "on_each_pair's_order": {"agree": 1, "disagree": 0}, "mean_difference": 27.1, "mean_absolute_difference_as_percent_of_the_mean_size": 39.0, "mean_absolute_difference_in_changes_between_members_as_percent_of_their_mean_size": 3.9}, "r²SCAN-D4 against ωB97M-V": {"on_each_member's_sign": {"agree": 2, "disagree": 0}, "on_each_pair's_order": {"agree": 1, "disagree": 0}, "mean_difference": 6.35, "mean_absolute_difference_as_percent_of_the_mean_size": 9.1, "mean_absolute_difference_in_changes_between_members_as_percent_of_their_mean_size": 30.4}, "LC-ωPBE-D3(BJ) against ωB97M-V": {"on_each_member's_sign": {"agree": 2, "disagree": 0}, "on_each_pair's_order": {"agree": 1, "disagree": 0}, "mean_difference": 0.65, "mean_absolute_difference_as_percent_of_the_mean_size": 3.4, "mean_absolute_difference_in_changes_between_members_as_percent_of_their_mean_size": 16.8}, "ωB97M-V in C-PCM against ωB97M-V": {"on_each_member's_sign": {"agree": 2, "disagree": 0}, "on_each_pair's_order": {"agree": 1, "disagree": 0}, "mean_difference": -26.0, "mean_absolute_difference_as_percent_of_the_mean_size": 37.5, "mean_absolute_difference_in_changes_between_members_as_percent_of_their_mean_size": 12.1}}}]}